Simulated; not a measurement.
{"formula": "BiMgO3", "space_group": "P2_1/c", "property": "surface energy and band edges", "of": {"face": "(0 1 1)", "termination": "half a plane of Bi, with O at 0.37 Å, O at 0.63 Å, Mg at 1.20 Å and MgO2 at 1.42 Å beneath it as cut"}, "method": {"name": "r²SCAN on a slab", "program": "dft"}, "notes": ["The cut leaves half of one plane on each side, and a face that ends in a whole plane can have very different values.", "The cut breaks 10.9 Bi–O (2.25 to 2.46 Å) and 7.2 Mg–O (2.05 to 2.10 Å) bonds per nm², for the two new faces together.", "The slab is bare and stoichiometric. A learned potential (PET-OMat) chose its cut and starting positions, from which r²SCAN relaxed it, with its middle held.", "The values leave out spin–orbit coupling.", "The remaining notes are on the crystal's structure and ground state.", "The gap in r²SCAN is typically 20 to 30% too narrow, by our tests.", "With spin–orbit coupling a gap in r²SCAN is usually too narrow, so it needn't be nearer the real one than the gap without."], "caution": "Some of these results are doubtful; see the notes after them.", "values": {"surface_energy_J_per_m2": null, "ionisation_energy_eV": null, "electron_affinity_eV": null}, "structure": {"cell": {"a": 5.603, "b": 5.657, "c": 9.811, "beta": 124.61}, "sites": [["Bi", "2a", 0, 0, 0], ["Bi", "2d", 0.5, 0, 0.5], ["Mg", "4e", 0.242, 0.0213, 0.7196], ["O", "4e", 0.1278, 0.1422, 0.4613], ["O", "4e", 0.2436, 0.6895, 0.3902], ["O", "4e", 0.4135, 0.1346, 0.2716]], "relaxed_in": "r²SCAN", "starting_structure": "a guess, made by putting other elements into another crystal's structure, and relaxing or resizing it with learned potentials", "slab": {"atoms": 200, "thickness_A": 23.2, "surface_cell": {"a": 11.21, "b": 11.33, "gamma": 60.5}}}, "ground_state": {"method": "r²SCAN", "program": "dft", "energy_above_hull_meV_per_atom": 117, "magnetic_order": "none"}, "notes_on_the_results": {"notes": ["More than 3.5 Å below the face, neighbouring atoms move 0.9 Å against each other as the slab relaxes, so it may no longer be a piece of this crystal. So its figures are unreliable, and none is given as a value.", "The remaining notes are on the crystal's structure and ground state.", "Another structure of this formula, one built by analogy with a form of BaBiO₃, in space group R-3, lies 18 meV per atom below the crystal."], "on_the_method": {"known_error": "None applies, since it gives no value."}}, "run_times": {"this_property": ["The learned potential PET-OMat, first guess at the structure, which DFT may not use (20 atoms): 12 s on 4 vCPUs (AMD EPYC).", "The learned potential PET-OMat, screening and relaxations of candidate slabs, 3 runs (at most 128 atoms): from 2.6 min (1 face) to 18 min (15 faces) on 16 vCPUs (AMD EPYC), summing to 27 min.", "r²SCAN single point, 16 runs: from 6 s (20 atoms, 5×5×5 k-mesh) to 26 min (200 atoms, 30 k-points, cell with vacuum) on 16 vCPUs, summing to 46 min.", "r²SCAN single point, 5 runs: from 13 s (20 atoms, 60 k-points) to 48 s (40 atoms, 6 k-points, cell with vacuum) on 4 vCPUs (Intel Xeon), summing to 2.4 min.", "r²SCAN relaxation in a fixed cell, 6 runs (cell with vacuum): from 17 s (40 atoms, 6 k-points, 7 steps) to 2.9 min (200 atoms, 4 k-points, 11 steps) on 16 vCPUs, summing to 9.8 min.", "r²SCAN single point with band energies, 3 runs (cell with vacuum): from 41 s (60 atoms, 12 k-points, bands at 29 k-points) to 2.6 min (200 atoms, 4 k-points, bands at 14 k-points) on 16 vCPUs (AMD EPYC), summing to 4.8 min.", "r²SCAN single point with band energies, 2 runs (20 atoms, bands at 1 k-point): 14 s (32 k-points) and 22 s (36 k-points) on 4 vCPUs (Intel Xeon).", "HSE06 single point with band energies (20 atoms, 32 k-points, bands at 3 k-points): 30 s on 16 vCPUs (AMD EPYC).", "HSE06 single point, 2 runs (40 atoms, cell with vacuum): 36 s (6 k-points) and 80 s (9 k-points) on 16 vCPUs.", "Together these used 24 vCPU-hours.", "These runs were for 5 cuts of its faces together."]}}